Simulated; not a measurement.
{"subject": "Segregation of Ar to the Σ13 (431)[-111] symmetric tilt boundary of Mo (bcc)", "series": ["Guests at the Σ13 (431)[-111] symmetric tilt boundary of Mo (bcc), in which the guest changes", "Ar at the grain boundaries of Mo (bcc), in which the boundary changes", "Ar at the Σ13 (431)[-111] symmetric tilt boundary of bcc metals, in which the host changes"], "method": "Plane-wave PAW r²SCAN, at a cutoff of 450 eV, with no spin–orbit coupling, zero-point energy or entropy. The periodic cell has 160 sites and one guest for every 1.01 nm² of the boundary, 10.3 Å from its images. Its size is fixed, and its second boundary, whose atoms are held, is 12.6 Å away. The learned potential PET-MAD proposed forms at the boundary from 60 starts. r²SCAN relaxed 6 of those forms, mostly the likeliest to be lowest. The perfect crystal, in a cell of 128 sites, was searched likewise. The starts had the guest both on sites and in holes, and an atom that it replaces goes to the perfect crystal. A guest beside a vacancy wasn't tried, and a large one may lie lower there. Relaxations ran to 0.015 eV/Å, looser than the program's default, on 4 k-points with a Gaussian smearing of 0.25 eV. Each energy is a single point on 24 k-points, at a smearing of 0.15 eV, with a search for lower electronic states, extrapolated to no smearing. In those the program solves a few k-points and interpolates to the rest, which isn't its default, and the search's trials take a coarser mesh. The other cells' meshes are about as dense. The other methods are such single points on r²SCAN's lowest structures, scaled to their own volume of Mo: PBEsol (330 eV, lengths × 0.9932) and RPBE (330 eV, lengths × 1.008). Neighbours are an element's atoms up to 1.25 times as far as its nearest. A segregation energy is a form's energy less that of the guest's lowest form in the perfect crystal, so a negative one means that the boundary binds it. Whether the guest would dissolve or precipitate isn't tested.", "known_errors": "In our tests on 14 cases in metals, twice the area moved the lowest segregation energy by 0.04 eV on average (6% of the mean size, and at most 0.20 eV), and the change in the work of separation by 0.05 eV on average (5% of the mean size, and at most 0.39 eV). Harder searches on other potentials found a form over 0.05 eV lower, in the bulk or at the boundary, in none of 40 random cases, and on the faces in 1 of 40.", "lab_check": "This sort missed its lab check, of segregation energies in metals. Differences between guests' enthalpies in one metal were off by 0.43 eV, or 139% of their measured size. The median of three of our higher-energy boundaries stood for a polycrystal. Ours is the lowest site's energy at 0 K, while a measurement is made hot, and averages over many sites.", "clean_boundary": {"method": "r²SCAN", "crystal": "bcc", "sigma": 13, "disorientation_deg": 27.8, "energy_J_m2": 1.931, "excess_volume_A": 0.25, "work_of_separation_J_m2": 4.53, "roomiest_hole_radius_A": 2.06, "roomiest_hole_radius_in_the_bulk_A": 1.76, "repeat_in_coincidence_cells": 1, "found_by": "A search of 2,399 trials on interatomic potentials, ranked by the learned PET-MAD, varied the grains' slide, the boundary's number of atoms and its repeat, at the crystal's composition. r²SCAN relaxed the lowest candidates, and this is the lowest of those that ended soundly, or the simplest that ties with it."}, "in_the_perfect_crystal": [{"form": "in place of Mo", "r²SCAN": {"site_without_the_guest": {"neighbours": "14 Mo at a mean 2.91 Å", "Voronoi_volume_A3": 15.6}, "guest_to_neighbours_A": {"Mo": [2.77, 2.77, 2.77, 2.77, 2.78, 2.78, 2.78, 2.78, 3.2, 3.2, 3.2, 3.2, 3.2, 3.2]}, "guest_Voronoi_volume_A3": 16.4, "largest_move_of_the_host_A": 0.05, "guest_Bader_charge_e": -0.3}}], "at_the_boundary": [{"form": "in place of Mo, 0.9 Å from the plane (the roomiest site)", "such_places_per_nm2": 7.9, "r²SCAN": {"site_without_the_guest": {"neighbours": "12 Mo at a mean 2.95 Å", "Voronoi_volume_A3": 17.7}, "guest_off_that_site_A": 0.46, "guest_to_neighbours_A": {"Mo": [2.56, 2.69, 2.74, 2.96, 3.0, 3.01, 3.17, 3.2]}, "guest_Voronoi_volume_A3": 19.2, "largest_move_of_the_host_A": 0.25, "guest_Bader_charge_e": -0.22, "segregation_energy_eV": -1.92}}, {"form": "in place of Mo, 1.7 Å from the plane", "such_places_per_nm2": 7.9, "r²SCAN": {"site_without_the_guest": {"neighbours": "9 Mo at a mean 2.78 Å", "Voronoi_volume_A3": 16.4}, "guest_off_that_site_A": 0.41, "guest_to_neighbours_A": {"Mo": [2.41, 2.52, 2.8, 2.83, 2.85, 2.86]}, "guest_Voronoi_volume_A3": 17.9, "largest_move_of_the_host_A": 0.19, "guest_Bader_charge_e": -0.28, "segregation_energy_eV": -1.52}}, {"form": "in place of Mo, 1.7 Å from the plane", "such_places_per_nm2": 7.9, "r²SCAN": {"site_without_the_guest": {"neighbours": "11 Mo at a mean 2.84 Å", "Voronoi_volume_A3": 16.2}, "guest_off_that_site_A": 0.74, "guest_to_neighbours_A": {"Mo": [2.45, 2.53, 2.83, 2.84, 2.84, 2.9]}, "guest_Voronoi_volume_A3": 18.2, "largest_move_of_the_host_A": 0.25, "guest_Bader_charge_e": -0.26, "segregation_energy_eV": -1.51}}, {"form": "in place of Mo, 0.3 Å from the plane (the tightest site)", "such_places_per_nm2": 7.9, "r²SCAN": {"site_without_the_guest": {"neighbours": "10 Mo at a mean 2.78 Å", "Voronoi_volume_A3": 15.5}, "guest_off_that_site_A": 0.71, "guest_to_neighbours_A": {"Mo": [2.36, 2.45, 2.81, 2.87, 2.89]}, "guest_Voronoi_volume_A3": 17.8, "largest_move_of_the_host_A": 0.42, "guest_Bader_charge_e": -0.29, "segregation_energy_eV": -1.11}}, {"form": "interstitial, 0.5 Å from the plane", "such_places_per_nm2": 7.9, "r²SCAN": {"nearest_site_of_the_clean_cell_A": 1.89, "guest_to_neighbours_A": {"Mo": [2.32, 2.34, 2.37, 2.49, 2.57, 2.62, 2.87]}, "guest_Voronoi_volume_A3": 14.5, "largest_move_of_the_host_A": 0.45, "guest_Bader_charge_e": -0.46, "segregation_energy_eV": -0.47}}, {"form": "interstitial, 1.8 Å from the plane", "such_places_per_nm2": 7.9, "r²SCAN": {"nearest_site_of_the_clean_cell_A": 1.36, "guest_to_neighbours_A": {"Mo": [2.4, 2.44, 2.45, 2.53, 2.75]}, "guest_Voronoi_volume_A3": 16.4, "largest_move_of_the_host_A": 1.34, "guest_Bader_charge_e": -0.34, "segregation_energy_eV": -0.32}}], "lowest_form": {"segregation_energy_eV": {"r²SCAN": -1.92, "PBEsol": -1.54, "RPBE": -1.69}, "agreement": "The methods agree on the sign. In r²SCAN, PBEsol and RPBE the boundary binds the guest. They span 0.38 eV, or 20% of the largest."}, "cohesion": {"method": "The cell is parted at the weakest cut that was found for the clean boundary (others may be as weak) by 13 Å of vacuum, with a dipole correction, and relaxed. The change in the work of separation is the guest's energy on the faces less that in its lowest form at the boundary (Rice and Wang's measure), so a positive one strengthens it and a negative one embrittles it. This is ideal brittle parting, with no plasticity, and it matters only as far as the guest gathers there. r²SCAN relaxed 6 of the potential's forms on the faces.", "lab_check": "This sort passed its lab check, of the sign of a guest's effect on cohesion in metals. Most of those measurements are loose, and the size of the change is unchecked.", "with_the_guest_in_its_lowest_form_on_or_just_under_either_face": {"form": "added, 3.1 Å beyond the outermost plane of a face", "r²SCAN": {"guest_to_neighbours_A": {"Mo": [3.29]}, "largest_move_of_the_host_A": 0.03, "guest_Bader_charge_e": -0.02, "change_in_work_function_eV": -0.18, "segregation_energy_eV": -8.58}, "change_in_work_of_separation_eV_per_guest": {"r²SCAN": -6.66, "PBEsol": -6.34, "RPBE": -6.7}, "at_this_coverage": {"r²SCAN": {"J_m2": -1.05, "percent_of_the_clean_work": -23.3}}, "agreement": "The methods agree on the sign. In r²SCAN, PBEsol and RPBE it lowers the work of separation of the boundary. They span 0.36 eV, or 5% of the largest."}, "with_the_guest_left_where_that_cut_finds_it": {"form": "3.1 Å beyond the outermost plane of a face, with one Mo site left empty on the other face", "r²SCAN": {"site_without_the_guest": {"neighbours": "10 Mo at a mean 2.85 Å"}, "guest_to_neighbours_A": {"Mo": [3.29]}, "largest_move_of_the_host_A": 0.11, "guest_Bader_charge_e": -0.02, "change_in_work_function_eV": -0.18, "segregation_energy_eV": -7.19}, "change_in_work_of_separation_eV_per_guest": {"r²SCAN": -5.27, "PBEsol": -4.94, "RPBE": -5.47}, "at_this_coverage": {"r²SCAN": {"J_m2": -0.83, "percent_of_the_clean_work": -18.4}}, "agreement": "The methods agree on the sign. In r²SCAN, PBEsol and RPBE it lowers the work of this parting, which isn't the easiest. They span 0.53 eV, or 10% of the largest."}}, "structure": {"about": "The lowest form at the boundary, relaxed in r²SCAN, in Å, from the guest outwards. The boundary is normal to z.", "cell": [[10.915, 0.0, 0.0], [-4.548, 9.276, 0.0], [0.0, 0.0, 25.211]], "atoms": "Ar 0.00 0.00 0.00; Mo -0.55 2.50 -0.09; Mo -1.04 -2.21 1.12; Mo -2.68 -0.21 -0.53; Mo -0.22 -0.46 2.92; Mo 2.96 -0.07 -0.48; Mo 1.73 -2.20 1.10; Mo 1.12 1.63 -2.48; Mo 0.99 -2.77 -1.25; Mo -0.76 -0.88 -3.03; Mo -1.24 2.02 2.30; Mo 2.20 2.50 -0.12; Mo 1.50 2.00 2.25; Mo -1.62 1.59 -2.50; Mo -1.76 -2.77 -1.25; Mo 1.97 -0.86 -2.99; Mo 2.51 -0.45 2.84; Mo -3.29 2.41 -0.13; Mo -2.95 -0.44 2.81; Mo -3.76 -2.16 1.10; Mo 0.19 4.15 -1.82; Mo 0.70 -3.01 3.45; Mo -3.50 -0.88 -2.98; Mo 3.71 -2.70 -1.24; Mo 0.63 4.57 1.37; Mo 3.85 1.59 -2.46; Mo 0.67 1.32 4.68; Mo -3.98 1.97 2.23; Mo 0.20 0.91 -4.90; Mo -2.04 -3.01 3.42; Mo 0.18 -3.37 -3.68; Mo 4.43 -2.16 1.11; Mo 4.21 1.95 2.22; Mo -2.53 4.15 -1.82; Mo -2.09 4.60 1.38; Mo -4.35 1.61 -2.48; Mo -2.08 1.32 4.68; Mo -5.31 -0.10 -0.44; Mo 2.94 4.15 -1.85; Mo -1.15 -1.19 5.26; Mo -0.28 3.83 3.97; Mo -0.74 3.42 -4.29; Mo -2.54 0.91 -4.91; Mo -2.56 -3.38 -3.69; Mo 1.59 -1.19 5.29; Mo 4.71 -0.86 -3.00; Mo 3.42 -3.00 3.44; Mo 2.91 -3.36 -3.68; Mo 2.93 0.91 -4.90; Mo 1.99 3.40 -4.28; Mo 1.09 -1.58 -5.50; Mo 3.40 1.31 4.67; Mo -1.65 -1.57 -5.47; Mo 5.24 -0.46 2.82; Mo 2.45 3.82 3.95; Mo -3.01 3.83 3.97; Mo -3.45 3.41 -4.29; Mo -6.01 2.47 -0.12; Mo -3.88 -1.19 5.26; Mo -4.81 4.58 1.38; Mo -4.79 1.31 4.66; Mo 3.81 -1.58 -5.49; Mo 4.31 -1.19 5.27; Mo -5.25 4.12 -1.86; Mo -0.24 -3.69 5.87; Mo 6.41 -2.74 -1.23; Mo -0.24 0.58 7.14; Mo -4.38 -1.58 -5.49; Mo -5.26 0.91 -4.90; Mo -1.18 3.10 6.48; Mo 1.56 3.09 6.47; Mo 1.07 2.70 -6.75; Mo 2.50 -3.69 5.88; Mo -0.73 0.20 -7.35; Mo -0.71 -4.09 -6.15; Mo -1.65 2.71 -6.75; Mo 5.63 -3.37 -3.69; Mo -2.96 -3.69 5.88; Mo 2.49 0.58 7.14; Mo 2.00 0.20 -7.35; Mo 6.15 -2.99 3.44; Mo 2.02 -4.09 -6.16; Mo -2.97 0.58 7.14; Mo -5.73 3.82 3.96; Mo 0.64 -1.91 7.72; Mo -3.45 0.20 -7.35; Mo -3.44 -4.08 -6.16; Mo -3.90 3.09 6.47; Mo 3.80 2.71 -6.74; Mo -2.09 -1.91 7.73; Mo -6.19 3.40 -4.30; Mo 0.18 -2.30 -7.96; Mo -4.38 2.71 -6.75; Mo 3.37 -1.91 7.73; Mo -2.54 -2.30 -7.97; Mo 5.23 -3.69 5.88; Mo 4.73 0.20 -7.35; Mo 4.74 -4.09 -6.15; Mo 2.92 -2.30 -7.96; Mo -7.54 4.58 1.40; Mo -5.69 0.58 7.13; Mo 0.66 2.36 8.95; Mo 0.16 2.02 -9.18; Mo -2.07 2.36 8.94; Mo -1.17 -4.42 8.33; Mo 1.56 -4.41 8.33; Mo -1.14 -0.15 9.65; Mo -2.57 2.02 -9.18; Mo -6.63 3.09 6.47; Mo 1.59 -0.15 9.65; Mo -0.70 4.47 -8.67; Mo 2.89 2.02 -9.18; Mo 3.39 2.36 8.94; Mo 1.08 -0.53 -9.79; Mo -1.65 -0.53 -9.79; Mo 2.03 4.47 -8.67; Mo 6.10 -1.91 7.72; Mo 5.64 -2.30 -7.96; Mo -3.43 4.47 -8.67; Mo 4.29 -4.41 8.33; Mo -3.87 -0.15 9.64; Mo -4.80 2.35 8.94; Mo -0.29 -2.61 10.16; Mo 3.81 -0.53 -9.79; Mo 4.32 -0.15 9.64; Mo -4.38 -0.53 -9.79; Mo 2.44 -2.61 10.16; Mo -5.30 2.02 -9.18; Mo -0.62 -2.93 -10.40; Mo -3.02 -2.61 10.15; Mo 2.11 -2.93 -10.40; Mo -3.35 -2.93 -10.40; Mo -0.16 1.71 11.38; Mo -6.16 4.47 -8.67; Mo -0.85 1.17 -11.50; Mo -1.19 4.11 10.77; Mo 1.54 4.11 10.77; Mo 5.17 -2.61 10.16; Mo 1.87 1.17 -11.50; Mo 7.02 -4.42 8.33; Mo 2.57 1.71 11.38; Mo 4.84 -2.93 -10.40; Mo -2.89 1.71 11.38; Mo 1.11 3.71 -11.22; Mo -1.62 3.71 -11.22; Mo -3.58 1.17 -11.50; Mo -3.92 4.11 10.77; Mo 0.65 -0.93 12.20; Mo -2.08 -0.93 12.20; Mo 4.60 1.17 -11.50; Mo -4.35 3.71 -11.22; Mo 3.38 -0.93 12.20; Mo -5.62 1.71 11.38; Mo -1.31 -3.47 12.48; Mo 1.42 -3.47 12.48; Mo -4.80 -0.93 12.20; Mo -6.64 4.11 10.77; Mo 4.15 -3.47 12.48; Mo -7.08 3.71 -11.22; Mo 6.88 -3.47 12.48"}, "run_times": ["relaxations with the learned potential PET-MAD, which propose the guest's sites, 3 runs (128 to 160 atoms): 139 to 308 s each on 16 vCPUs (AMD EPYC).", "r²SCAN relaxation, 13 runs (128 to 161 atoms): 177 to 2,066 s each on 8 vCPUs (AMD EPYC, AMD EPYC 9755, Intel Xeon).", "r²SCAN single point, with a search for lower electronic states, in the DFT code, 5 runs (128 to 160 atoms): 340 to 3,021 s each on 16 vCPUs (AMD EPYC, Intel Xeon).", "r²SCAN single point, with a search for lower electronic states, in the DFT code, 6 runs (128 to 161 atoms): 34 to 87 s each on one H100.", "PBEsol stresses of the perfect crystal, for its lattice, in the DFT code (1 atoms): 5 s on 16 vCPUs (AMD EPYC).", "PBEsol single point, with a search for lower electronic states, in the DFT code, 3 runs (128 to 160 atoms): 483 to 886 s each on 16 vCPUs (AMD EPYC, Intel Xeon, Intel Xeon Platinum 8488C).", "PBEsol single point, with a search for lower electronic states, in the DFT code (128 atoms): 21 s on one H200.", "RPBE stresses of the perfect crystal, for its lattice, in the DFT code (1 atoms): 4 s on 16 vCPUs (AMD EPYC).", "RPBE single point, with a search for lower electronic states, in the DFT code, 3 runs (128 to 160 atoms): 163 to 1,181 s each on 16 vCPUs (AMD EPYC, Intel Xeon, Intel Xeon 6975P-C).", "RPBE single point, with a search for lower electronic states, in the DFT code, 4 runs (128 to 161 atoms): 17 to 54 s each on one H100.", "PBEsol single point, with a search for lower electronic states, in the DFT code, 3 runs (160 to 161 atoms): 25 to 40 s each on one H100.", "r²SCAN relaxation, 5 runs (160 to 161 atoms): 354 to 2,729 s each on 16 vCPUs (AMD EPYC, AMD EPYC 9755, Intel Xeon 6975P-C).", "r²SCAN relaxation, 4 runs (160 to 161 atoms): 21 to 86 s each on one H100.", "r²SCAN single point, with a search for lower electronic states, in the DFT code (160 atoms): 69 s on one H200."]}